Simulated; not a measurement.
{"formula": "Zr2Mo3Si4", "space_group": "Pnma", "property": "orbital make-up of the electronic states", "method": {"name": "r²SCAN, with Löwdin's projections of the states", "program": "our DFT code", "known_error": "In our tests on 61 crystals, our DFT code and VASP agreed within 0.05 eV on a centre and 1 point on a share nine times in ten, but another choice of orbitals often changes a share by 10 to 60% of itself, and typically moves a centre by 0.1 eV, or by 0.3 for an early metal's d and 0.7 for a metal's p."}, "notes": ["Our DFT code projects the states on free atoms' orbitals, made orthogonal by Löwdin's method, and our own script averages over energy, so counts and shares are approximate.", "A shell's centre is the mean energy of the middle 80% of its filled states, over all its element's atoms, and its marks are the means around their 10% and 90% points. Its count includes its share of the bonds, so a formally empty shell has one too.", "Energies are from the Fermi level, and states are counted down to −17 eV. A shell may have gaps between its marks, so its centre is a mean and needn't be a level. Weight in a distant band can pull a mark far out, and the centre too.", "Densities of states are of both spins, and are converged to about 5%, except beside narrow peaks and in dips. Those at the Fermi level are averaged over about 0.1 eV, so beside a steep edge they take in its tail.", "The rest of the states lies in shells that aren't named, such as most elements' outer s, or in no orbital, as between the atoms. Most metals' empty p shells aren't projected on, so their neighbours' counts and shares take in part of that weight."], "caution": "The crystal's structure or ground state is in some doubt; see the notes after the results.", "structure": {"cell": {"a": 6.598, "b": 12.602, "c": 6.756}, "sites": [["Zr", "8d", 0.0042, 0.0943, 0.1701], ["Mo", "4c", 0.1666, 0.25, 0.4883], ["Mo", "8d", 0.1685, 0.6235, 0.3345], ["Si", "4c", 0.0339, 0.25, 0.8749], ["Si", "4c", 0.2984, 0.25, 0.1344], ["Si", "8d", 0.165, 0.0429, 0.5415]], "relaxed_in": "r²SCAN", "starting_structure": "a guess, made by putting other elements into another crystal's structure, and relaxing or resizing it with learned potentials"}, "values": {"filled_shells": {"Zr 4d": {"electrons_per_atom": 3.2, "centre_eV": -2.92, "lower_mark_eV": -6.9, "upper_mark_eV": -0.7}, "Mo 4d": {"electrons_per_atom": 5.5, "centre_eV": -2.94, "lower_mark_eV": -6.3, "upper_mark_eV": -0.7}, "Si 3p": {"electrons_per_atom": 2.8, "centre_eV": -4.09, "lower_mark_eV": -6.9, "upper_mark_eV": -2.1}}, "states_at_the_fermi_level_per_eV_per_atom": 0.51, "mean_states_per_eV_per_atom_in_ranges_from_the_fermi_level": {"−1.5 to 0 eV": 0.4, "−0.3 to 0 eV": 0.47, "0 to 0.3 eV": 0.58, "0 to 1.5 eV": 0.67}, "shares_at_the_fermi_level_percent": {"Mo 4d": 58, "Zr 4d": 27, "Si 3p": 9, "the rest": 6}, "states_at_the_fermi_level_per_eV_per_atom_of_its_element": {"Zr 4d": 0.63, "Mo 4d": 0.9, "Si 3p": 0.11}}, "ground_state": {"method": "r²SCAN", "program": "our DFT code", "energy_above_hull_meV_per_atom": 0, "magnetic_order": "none"}, "notes_on_the_results": {"notes": ["Within 1.5 eV of the Fermi level the density of states, per eV and atom and averaged over about 0.1 eV, is highest (0.89) at the upper end of that range. Within 1.5 eV of the Fermi level it is lowest (0.31) at −1.25 eV.", "The remaining notes are on the crystal's structure and ground state.", "Learned potentials relaxed some other structures of this formula and put them higher, and DFT didn't calculate them, so one may still be lower."]}, "run_times": {"this_property": ["Our DFT code, r²SCAN single point with density of states (36 atoms, 108 k-points, 600-point k-mesh for the density of states): 10 min on 16 vCPUs (Intel Xeon)."]}}